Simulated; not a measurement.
{"formula": "Hf2(PO4)2(SeO4)", "space_group": "Cc", "property": "orbital make-up of the electronic states", "method": {"name": "r²SCAN, with Löwdin's projections of the states", "program": "our DFT code", "known_error": "In our tests on 61 crystals, our DFT code and VASP agreed within 0.05 eV on a centre and 1 point on a share nine times in ten, but another choice of orbitals often changes a share by 10 to 60% of itself, and typically moves a centre by 0.1 eV, or by 0.3 for an early metal's d and 0.7 for a metal's p."}, "notes": ["Our DFT code projects the states on free atoms' orbitals, made orthogonal by Löwdin's method, and our own script averages over energy, so counts and shares are approximate.", "A shell's centre is the mean energy of the middle 80% of its filled states, over all its element's atoms, and its marks are the means around their 10% and 90% points. Its count includes its share of the bonds, so a formally empty shell has one too.", "What a shell has below the lowest energy that is counted, as in the 2s bands of N, O and F, is left out, so its count can be short.", "Energies are from the valence-band top, and states are counted down to −12 eV. A shell may have gaps between its marks, so its centre is a mean and needn't be a level. Weight in a distant band can pull a mark far out, and the centre too.", "The shares of the highest filled and the lowest empty state are means over any states that are degenerate with them. Those within 0.3 eV can differ, since a flatter band nearby can outweigh that state.", "These states are calculated without spin–orbit coupling, which would split Hf 5d and Se 4p.", "The remaining notes are on the crystal's structure and ground state.", "The gap in r²SCAN is typically 20 to 30% too narrow, by our tests."], "caution": "Some of these results are doubtful; see the notes after them.", "structure": {"cell": {"a": 15.442, "b": 8.964, "c": 9.235, "beta": 124.06}, "sites": [["Hf", "4a", 0, 0.2312, 0], ["Hf", "4a", 0.2149, 0.2538, 0.6418], ["P", "4a", 0.1117, 0.0278, 0.8258], ["P", "4a", 0.2473, 0.394, 0.3248], ["Se", "4a", 0.4584, 0.0964, 0.8064], ["O", "4a", 0.032, 0.0687, 0.1691], ["O", "4a", 0.0478, 0.1243, 0.8707], ["O", "4a", 0.0615, 0.3224, 0.4691], ["O", "4a", 0.1467, 0.3216, 0.173], ["O", "4a", 0.1696, 0.1284, 0.7741], ["O", "4a", 0.1862, 0.0719, 0.4803], ["O", "4a", 0.2548, 0.3685, 0.4962], ["O", "4a", 0.2425, 0.4373, 0.7897], ["O", "4a", 0.3451, 0.3292, 0.3436], ["O", "4a", 0.3637, 0.1678, 0.814], ["O", "4a", 0.4623, 0.0831, 0.3306], ["O", "4a", 0.4433, 0.1259, 0.6201]], "relaxed_in": "r²SCAN", "starting_structure": "a guess, made by putting other elements into another crystal's structure, and relaxing or resizing it with learned potentials"}, "values": {"filled_shells": {"Hf 5d": {"electrons_per_atom": 1.7, "centre_eV": -4.06, "lower_mark_eV": -7.7, "upper_mark_eV": -1.3}, "P 3p": {"electrons_per_atom": 1.0, "centre_eV": -4.94, "lower_mark_eV": -6.1, "upper_mark_eV": -2.2}, "Se 4p": {"electrons_per_atom": 1.3, "centre_eV": -6.61, "lower_mark_eV": -7.4, "upper_mark_eV": -4.0}, "O 2p": {"electrons_per_atom": 5.0, "centre_eV": -2.84, "lower_mark_eV": -6.6, "upper_mark_eV": -0.5}}, "shares_within_0.3_eV_of_the_valence_band_top_percent": {"O 2p": 98, "Hf 5d": 1, "the rest": 1}, "shares_within_0.3_eV_of_the_conduction_band_bottom_percent": {"O 2p": 34, "Hf 5d": 16, "the rest": 49}, "shares_of_the_highest_filled_state_percent": {"O 2p": 99, "the rest": 1}, "shares_of_the_lowest_empty_state_percent": {"O 2p": 32, "Hf 5d": 11, "the rest": 57}}, "ground_state": {"method": "r²SCAN", "program": "our DFT code", "energy_above_hull_meV_per_atom": 0, "magnetic_order": "none"}, "notes_on_the_results": {"notes": ["The rest of the states lies in shells that aren't named, such as most elements' outer s, or in no orbital, as between the atoms. At the conduction-band bottom it is so large that the named shells are a poor description. Most metals' empty p shells aren't projected on, so their neighbours' counts and shares take in part of that weight."]}, "run_times": {"this_property": ["Our DFT code, r²SCAN single point with density of states (34 atoms, 4×4×4 k-mesh, 9×9×9 k-mesh for the density of states): 5.5 min on 16 vCPUs (AMD EPYC)."]}}